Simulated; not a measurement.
{"formula": "LuMg3Rh4", "space_group": "R-3m", "property": "Bader charges", "method": {"name": "r²SCAN, with Bader's analysis of the density", "program": "our DFT code", "known_error": "In our tests on over 100 crystals, our DFT code's and VASP's mean charges of an element differed by 0.01 e in the median, and by about 0.3 e at most, in perchlorates, where our DFT code's match a calculation with all the electrons."}, "notes": ["Sites are numbered by element in the order of the structure's list, and are given only where an element's atoms differ by 0.05 e or more.", "A Bader charge is not an oxidation state: in a salt it's usually smaller, and in an alloy it also counts how the atoms share the space.", "Our own script averages the atoms' charges, and gives any maximum of the density on a bond between two like atoms of a non-metal or metalloid to those atoms.", "Electrons between the atoms, as in an electride, count as an atom's unless the density has a maximum there."], "values": {"mean_charges_e": {"Lu": 1.49, "Mg": 1.58, "Rh": -1.56}, "charges_of_unlike_sites_e": {"Rh1": -1.6, "Rh2": -1.52}, "mean_basin_volumes_Å3": {"Lu": 12.9, "Mg": 5.3, "Rh": 24.2}}, "structure": {"cell": {"a": 4.461, "c": 21.883}, "sites": [["Lu", "3a", 0, 0, 0], ["Mg", "3b", 0, 0, 0.5], ["Mg", "6c", 0, 0, 0.2468], ["Rh", "6c", 0, 0, 0.1261], ["Rh", "6c", 0, 0, 0.3769]], "relaxed_in": "r²SCAN", "starting_structure": "a guess, made by putting other elements into another crystal's structure, and relaxing or resizing it with learned potentials"}, "ground_state": {"method": "r²SCAN", "program": "our DFT code", "energy_above_hull_meV_per_atom": 0, "magnetic_order": "none"}, "run_times": {"this_property": ["Our DFT code, r²SCAN single point with Bader charges (8 atoms, 864 k-points): 44 s on 4 vCPUs (Intel Xeon)."]}}